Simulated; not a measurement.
{"series": "Adsorption of WF6 on hydroxylated HfO₂", "what_changes": "its form and face", "about": "These values are gathered from the members' own records, and the series may have further members that aren't given here. A pair of members is compared in the methods that have both. The methods disagree on it if two put it in opposite orders, each by more than any stated margin, and it's otherwise too close to tell if one is within that margin. Signs are counted likewise. A percentage is null where the mean size is within the margin. Agreement between methods doesn't show that they're right.", "quantities": [{"quantity": "adsorption energy, in eV", "methods_and_checks": ["Plane-wave PAW DFT, with one adsorbate in a periodic slab's cell. A learned potential proposed the poses, r²SCAN+rVV10 relaxed the best, and the other functionals took its lowest structure, which they relaxed again on metals and left as it was elsewhere, so another form may be lower in them. Each value is for the lowest structure found in which the adsorbate stays whole, counted from the clean slab and the free adsorbate, and is negative for binding. A member that reacted in every start, or in effect in its lowest structure, is missing. Reactions weren't searched for and no barrier was calculated, so a member with no remark on a lower product may be only metastable too. Members can also differ in their cell, as each one's coverage shows, and unlike surfaces in their slab's thickness and in how fully they're ended."], "members": [{"member": "hydroxylated monoclinic HfO₂(-111), with 2.3 terminal OH and 2.3 bridging OH per nm²", "note": "0.8 per nm²; W bonded to the surface's O at 1.95 Å, hydrogen-bonded; its class is unchecked against measurements", "r²SCAN+rVV10": -2.74, "rev-vdW-DF2": -1.97, "RPBE-D3": -1.28, "HSE06-D3": -2.52, "ωB97M-V": -2.71}, {"member": "hydroxylated monoclinic HfO₂(001), with 7.6 bridging OH per nm²", "note": "0.9 per nm²; W bonded to the surface's O at 1.92 Å, hydrogen-bonded; its class is unchecked against measurements", "r²SCAN+rVV10": -1.63, "rev-vdW-DF2": -1.1, "RPBE-D3": -0.71, "HSE06-D3": -1.57, "ωB97M-V": -1.65}, {"member": "amorphous HfO₂ with 6.7 OH per nm²", "note": "0.8 per nm²; W bonded to the surface's O at 1.77 Å, hydrogen-bonded, with 2 Hf–O and 1 O–H bonds of the slab opened, reaching below the outermost atoms; its class is unchecked against measurements", "r²SCAN+rVV10": -2.47, "rev-vdW-DF2": -1.96, "RPBE-D3": -1.61, "HSE06-D3": -2.37, "ωB97M-V": -2.49}], "agreement": {"margin": 0.05, "all methods": {"on_each_member's_sign": {"agree": 3, "disagree": 0}, "on_each_pair's_order": {"agree": 2, "disagree": 1}}, "rev-vdW-DF2 against r²SCAN+rVV10": {"on_each_member's_sign": {"agree": 3, "disagree": 0}, "on_each_pair's_order": {"agree": 2, "disagree": 0, "too_close_to_tell": 1}, "mean_difference": 0.603, "mean_absolute_difference_as_percent_of_the_mean_size": 26.5, "mean_absolute_difference_in_changes_between_members_as_percent_of_their_mean_size": 23.4}, "RPBE-D3 against r²SCAN+rVV10": {"on_each_member's_sign": {"agree": 3, "disagree": 0}, "on_each_pair's_order": {"agree": 2, "disagree": 1}, "mean_difference": 1.08, "mean_absolute_difference_as_percent_of_the_mean_size": 47.4, "mean_absolute_difference_in_changes_between_members_as_percent_of_their_mean_size": 54.1}, "HSE06-D3 against r²SCAN+rVV10": {"on_each_member's_sign": {"agree": 3, "disagree": 0}, "on_each_pair's_order": {"agree": 3, "disagree": 0}, "mean_difference": 0.127, "mean_absolute_difference_as_percent_of_the_mean_size": 5.6, "mean_absolute_difference_in_changes_between_members_as_percent_of_their_mean_size": 14.4}, "ωB97M-V against r²SCAN+rVV10": {"on_each_member's_sign": {"agree": 3, "disagree": 0}, "on_each_pair's_order": {"agree": 3, "disagree": 0}, "mean_difference": -0.00333, "mean_absolute_difference_as_percent_of_the_mean_size": 1.0, "mean_absolute_difference_in_changes_between_members_as_percent_of_their_mean_size": 4.5}}}]}